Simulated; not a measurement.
{"formula": "Ba3LaInO6", "space_group": "R-3c", "property": "lattice thermal conductivity", "of": {"temperature_K": 300}, "method": {"name": "the phonons' Boltzmann equation with three-phonon, four-phonon and isotope scattering, and wave-like tunnelling between branches, on forces from r²SCAN", "program": "The DFT code, phono3py 4.13 and FourPhonon 1.3, with our own scripts for the force constants", "known_error": "In our test of r²SCAN near 300 K on 44 crystals that are bonded in three dimensions, it lay typically 13% above single crystals' measured values and 50% above polycrystals', and one in ten was off by a factor of 2."}, "notes": ["The crystal is taken as perfectly ordered, and any mixing of its elements on one kind of site, as in a solid solution, would usually lower the conductivity, and greatly if their masses differ widely.", "The conductivity is a mean over directions, for the perfect lattice as it is at 0 K, whether or not that survives to this temperature.", "The force constants were fitted to the forces in 64 randomly displaced supercells, with Born charges found by perturbation theory with r²SCAN.", "The strongest bonds set the cubic forces' share, which says little of a loosely held atom.", "The carriers' medians are weighted by the heat that each mode carries, and that of the free path needn't be the product of the other two. These medians follow whichever modes still carry the heat, so more scattering can raise them.", "Branches are counted from the lowest at each wavevector.", "The phonons' mesh has 375 wavevectors, and a listed mode's share of the heat is that of all its equivalent wavevectors together. The modes nearest Γ also stand for the longer waves that the mesh misses, so their shares, and those of the lowest frequencies, depend on the mesh.", "Tunnelling between branches is in the conductivity, and is left out of the shares of the heat and of the medians.", "Wavevectors q are in the reciprocal axes of the conventional cell.", "The remaining notes are on the crystal's structure and ground state.", "The gap in r²SCAN is typically 20 to 30% too narrow, by our tests."], "structure": {"cell": {"a": 10.523, "c": 12.231}, "sites": [["Ba", "18e", 0.3638, 0, 0.25], ["La", "6a", 0, 0, 0.25], ["In", "6b", 0, 0, 0], ["O", "36f", 0.0207, 0.1761, 0.3883]], "relaxed_in": "r²SCAN", "starting_structure": "a guess, made by putting other elements into another crystal's structure, and relaxing or resizing it with learned potentials"}, "values": {"conductivity_W_per_m_K": 3.4, "conductivity_by_axis_W_per_m_K": {"a": 2.7, "b": 2.7, "c": 4.9}, "isotopically_pure_conductivity_W_per_m_K": 3.4, "conductivity_in_100_nm_grains_W_per_m_K": 2.6, "conductivity_by_axis_within_one_100_nm_grain_W_per_m_K": {"a": 2.0, "b": 2.0, "c": 3.8}, "frequency_below_which_heat_is_carried_in_100_nm_grains_cm-1": {"50%": 63, "90%": 210}, "percent_of_heat_by_the_lowest_three_branches_in_100_nm_grains": 52, "lattice_thermal_diffusivity_mm2_per_s": 1.7, "isochoric_heat_capacity_MJ_per_m3_K": 2.07, "heat_carriers": {"median_free_path_nm": 20, "median_speed_km_per_s": 2.3, "median_lifetime_ps": 7.6, "percent_of_heat_capacity_that_carries_half_the_heat": 1.1}, "frequency_below_which_heat_is_carried_cm-1": {"50%": 48, "90%": 189}, "percent_of_heat_by_frequency_cm-1": {"0 to 50": 51, "50 to 100": 24, "100 to 150": 10, "150 to 200": 6, "200 to 250": 4, "250 to 300": 1, "over 300": 4}, "percent_of_heat_by_branch": {"1": 19, "2": 24, "3": 20, "4": 3, "5": 1, "6": 1, "7 to 66": 32}, "modes_that_carry_the_most_heat": [{"branch": 3, "at": "q = (1/5, 0, 0)", "equivalent_wavevectors": 6, "frequency_cm-1": 34, "speed_km_per_s": 4.5, "lifetime_ps": 24, "percent_of_heat": 5.3}, {"branch": 2, "at": "q = (1/5, 0, 0)", "equivalent_wavevectors": 6, "frequency_cm-1": 18, "speed_km_per_s": 2.5, "lifetime_ps": 55, "percent_of_heat": 3.7}, {"branch": 3, "at": "q = (0, 0, 1/5)", "equivalent_wavevectors": 2, "frequency_cm-1": 31, "speed_km_per_s": 5.4, "lifetime_ps": 40, "percent_of_heat": 3.2}, {"branch": 1, "at": "q = (1/5, 0, 0)", "equivalent_wavevectors": 6, "frequency_cm-1": 17, "speed_km_per_s": 2.3, "lifetime_ps": 51, "percent_of_heat": 3.0}, {"branch": 2, "at": "q = (1/5, 0, 1/5)", "equivalent_wavevectors": 6, "frequency_cm-1": 27, "speed_km_per_s": 2.9, "lifetime_ps": 38, "percent_of_heat": 2.8}, {"branch": 2, "at": "q = (0, 1/5, 1/5)", "equivalent_wavevectors": 6, "frequency_cm-1": 27, "speed_km_per_s": 2.8, "lifetime_ps": 39, "percent_of_heat": 2.8}, {"branch": 3, "at": "q = (0, 1/5, 1/5)", "equivalent_wavevectors": 6, "frequency_cm-1": 41, "speed_km_per_s": 4.4, "lifetime_ps": 16, "percent_of_heat": 2.7}, {"branch": 3, "at": "q = (1/5, 0, 1/5)", "equivalent_wavevectors": 6, "frequency_cm-1": 43, "speed_km_per_s": 4.4, "lifetime_ps": 15, "percent_of_heat": 2.6}], "heat_capacity_weighted_anharmonic_linewidth_percent_of_frequency": 3.1, "cubic_forces_at_classical_thermal_displacements_percent_of_harmonic": 16, "four_phonon_percent_of_heat_carrying_phonons_scattering": 8, "tunnelling_percent_of_conductivity": 13}, "ground_state": {"method": "r²SCAN", "program": "dft", "energy_above_hull_meV_per_atom": 0, "magnetic_order": "none"}, "notes_on_the_results": {"notes": ["The conductivity would be 8% higher without four-phonon scattering, and unchanged in the relaxation-time approximation.", "Our own correction for the longest sound waves, which phono3py's mesh samples poorly, gives 11% of the conductivity.", "The grains' walls are taken to scatter every phonon. The conductivity in grains includes 0.45 W/(m K) of tunnelling, which was calculated again with the walls' scattering added to the modes' widths. The values by axis within one grain include tunnelling.", "Tunnelling isn't calculated again for the mean values without four-phonon scattering and with one isotope of each element, but is held at 0.45 W/(m K).", "By the fitted force constants, the lowest optical mode at Γ is 69 cm⁻¹, moving the atoms mostly perpendicular to c, with 51% of its kinetic energy on Ba and 43% on La; and the lowest mode of the waves that double the cell, at q = (1/2, 0, 1/2), is 49 cm⁻¹, moving the atoms mostly perpendicular to c, with 55% of its kinetic energy on Ba, 25% on La and 11% on In. A mode can be low because its atoms are heavy, so these shares needn't show which atom is held most loosely.", "A separate calculation of its harmonic spectrum, by frozen waves, found no imaginary mode at its own wavevectors."]}, "run_times": {"this_property": ["Drawing of randomly displaced supercells: 2 s on 4 vCPUs (AMD EPYC).", "r²SCAN single point, 68 runs: from 9 s (66 atoms, 4 k-points) to 42 s (110 atoms, 2×2×2 k-mesh) on 16 vCPUs, summing to 18 min.", "r²SCAN DFPT permittivity and Born charges with their ground state (22 atoms, 32 k-points, further k-points of its own for the field's response): 14 s on 16 vCPUs (AMD EPYC).", "phono3py and FourPhonon, phonon Boltzmann transport with three-phonon scattering and randomly sampled four-phonon processes, after a fit of force constants to given forces (22 atoms, 375 three-phonon q-points): 5.5 min on 16 vCPUs (AMD EPYC).", "Together these used 6.4 vCPU-hours."]}}